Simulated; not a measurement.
{"material": "amorphous As₃₈Si₁₁Se₅₁", "family": "chalcogenide glasses", "design": {"Ge": 0, "As": 38, "Sb": 0, "Si": 11, "Ga": 0, "chalcogens": {"Se": 100}}, "nominal_atomic_percent": {"As": 38, "Si": 11, "Se": 51.0}, "method": "One small cell of this glass, which a learned potential quenched from the melt. r²SCAN-D3 in the DFT code relaxed the atoms without spin, in a cell whose volume the potential had set, and HSE06 was run on the result. A gap lies between a cell's highest filled and lowest empty levels at Γ. The gap without tail states leaves about four orbitals per hundred atoms out of each band. The formation energy is from the elements' crystals, with no correction. The quench is many orders of magnitude faster than any real melt's, and the glass has no hydrogen or pores, so a deposited film may be denser or lighter. This composition may crystallise or unmix when it is really melted. In tests r²SCAN-D3 lowered the potential's resting cells by 20 to 75 meV/atom, so the potential's structures are approximate.", "check_against_measurements": "None of these values has been checked against measurements.", "atoms_in_the_cell": {"As": 30, "Se": 40, "Si": 8}, "shows_crystalline_order": false, "formation_energy_ev_per_atom": -0.14, "r2scan_gap_ev": 1.365, "r2scan_gap_without_tail_states_ev": 1.873, "hse06_gap_ev": 1.784, "hse06_gap_without_tail_states_ev": 2.362, "relaxation": {"converged": true, "steps": 26, "energy_change_ev": -2.177, "largest_force_left_ev_per_angstrom": 0.033}, "structure_from_the_learned_potential": {"cubic_cell_side_angstrom": 13.399, "positions_angstrom": {"As": [[2.063, 2.85, 6.05], [7.289, 4.906, 6.7], [5.158, 5.323, 9.47], [13.014, 5.703, 6.517], [3.618, 9.074, 1.838], [12.801, 0.175, 4.087], [11.396, 6.096, 3.487], [1.107, 7.714, 9.241], [9.623, 4.838, 10.405], [0.26, 10.426, 2.211], [9.226, 1.328, 9.44], [0.578, 12.69, 13.159], [4.536, 3.887, 12.706], [10.181, 2.609, 11.381], [7.376, 12.83, 11.406], [1.693, 12.439, 1.956], [9.102, 11.108, 10.752], [3.584, 11.358, 0.766], [12.246, 9.72, 7.647], [3.5, 8.309, 8.77], [3.654, 3.321, 1.63], [0.739, 7.956, 6.808], [6.851, 3.17, 12.046], [5.765, 10.917, 8.667], [6.42, 6.724, 5.106], [3.097, 4.825, 10.907], [4.762, 6.197, 0.17], [3.268, 10.843, 8.649], [8.04, 5.364, 12.237], [10.673, 12.704, 9.618]], "Se": [[3.01, 1.56, 7.858], [9.909, 12.079, 7.404], [10.301, 10.884, 12.816], [13.233, 0.27, 6.499], [11.135, 8.209, 4.695], [5.93, 3.034, 2.335], [7.713, 6.674, 3.061], [12.07, 0.853, 0.679], [3.23, 7.66, 6.495], [1.875, 1.226, 12.516], [0.169, 4.303, 0.472], [7.045, 8.94, 0.145], [3.988, 4.25, 5.461], [1.86, 9.157, 3.459], [3.44, 5.666, 2.134], [1.187, 4.362, 7.727], [10.462, 0.817, 4.335], [7.269, 12.759, 0.416], [6.097, 13.164, 7.799], [7.373, 2.759, 5.573], [9.615, 5.257, 6.27], [6.507, 6.791, 10.782], [0.117, 9.874, 9.705], [10.497, 2.402, 7.712], [9.738, 4.195, 0.788], [3.057, 11.401, 6.335], [6.267, 3.164, 9.734], [5.56, 11.3, 11.032], [11.396, 6.16, 11.365], [10.629, 8.11, 8.409], [4.423, 0.578, 4.436], [2.175, 10.701, 12.383], [12.477, 11.184, 4.162], [0.27, 5.522, 4.203], [12.476, 2.546, 10.67], [11.816, 7.253, 1.4], [8.836, 10.352, 2.801], [5.294, 9.59, 3.516], [2.93, 6.867, 12.131], [7.663, 8.483, 6.264]], "Si": [[11.524, 5.364, 0.116], [4.14, 0.005, 6.635], [7.168, 8.825, 2.439], [13.261, 2.292, 12.812], [9.738, 7.524, 6.375], [8.359, 10.769, 0.621], [5.35, 2.683, 4.53], [10.98, 0.51, 6.527]]}}, "structure_relaxed_by_dft": {"cubic_cell_side_angstrom": 13.399, "positions_angstrom": {"As": [[2.148, 2.801, 6.291], [7.099, 5.054, 6.651], [5.128, 4.934, 9.452], [12.944, 5.483, 6.977], [3.836, 9.179, 2.12], [12.836, 0.09, 3.514], [11.346, 5.91, 3.794], [0.904, 8.568, 10.045], [9.539, 5.01, 10.708], [0.444, 10.109, 1.843], [9.41, 1.506, 9.059], [0.625, 12.493, 12.59], [4.663, 4.313, 12.847], [10.159, 2.604, 11.175], [7.754, 13.254, 11.534], [1.702, 12.152, 1.368], [9.0, 11.324, 10.493], [3.638, 10.984, 0.374], [12.34, 9.681, 7.201], [3.275, 8.762, 9.273], [3.56, 3.656, 1.545], [0.499, 7.734, 7.673], [6.793, 3.163, 12.366], [5.827, 11.248, 9.08], [6.288, 6.874, 5.074], [3.285, 4.006, 10.898], [4.083, 6.835, 13.05], [3.303, 11.267, 9.001], [8.017, 5.322, 12.627], [10.76, 12.859, 9.559]], "Se": [[3.44, 1.682, 7.997], [10.231, 12.056, 7.305], [10.201, 10.396, 12.361], [0.117, 13.366, 5.877], [11.002, 8.087, 4.831], [5.811, 3.277, 2.417], [7.546, 6.755, 3.03], [12.009, 0.253, 13.373], [2.734, 7.981, 6.985], [1.842, 1.188, 12.247], [13.35, 3.761, 0.819], [6.814, 9.132, 0.153], [3.763, 4.37, 5.289], [1.991, 9.507, 3.602], [3.248, 6.017, 1.894], [1.329, 4.273, 8.015], [10.561, 0.71, 4.131], [7.915, 12.883, 0.475], [6.387, 12.923, 7.416], [7.185, 2.817, 5.702], [9.509, 5.219, 6.62], [6.178, 6.548, 10.791], [13.295, 10.643, 9.223], [11.188, 2.217, 7.578], [9.605, 4.076, 0.961], [3.109, 11.464, 6.623], [6.409, 2.955, 10.015], [5.507, 12.477, 11.1], [11.429, 6.078, 11.727], [10.634, 8.419, 8.408], [4.321, 0.679, 4.469], [2.516, 9.291, 12.493], [12.164, 11.22, 3.154], [0.212, 5.48, 4.696], [12.473, 2.736, 10.629], [12.063, 6.914, 1.744], [9.106, 10.138, 2.584], [5.552, 9.98, 3.639], [2.263, 6.085, 11.588], [7.523, 8.396, 6.512]], "Si": [[11.503, 5.105, 0.41], [4.297, 0.018, 6.67], [7.178, 8.936, 2.416], [13.184, 2.085, 12.682], [9.617, 7.487, 6.564], [8.507, 10.68, 0.461], [5.225, 2.796, 4.551], [11.325, 0.394, 6.248]]}}, "run_times": ["a learned potential's quench at 0.5 K/ps in LAMMPS, 4 melts to a run, 4 runs (400 atoms): 4,892 to 5,128 s each on 4 vCPUs (AMD EPYC, Intel Xeon).", "a learned potential's quench of 6 small cells in LAMMPS (79 atoms): 142 s on 4 vCPUs (AMD EPYC).", "r²SCAN-D3 relaxation, 6 runs (78 to 80 atoms): 109 to 578 s each on 16 vCPUs (AMD EPYC, Intel Xeon).", "r²SCAN-D3 single point, 6 runs (78 to 80 atoms): 7 to 24 s each on 16 vCPUs (AMD EPYC, Intel Xeon).", "HSE06 single point, 6 runs (78 to 80 atoms): 28 to 75 s each on 16 vCPUs (AMD EPYC)."]}